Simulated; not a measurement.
{"material": "P-31m CdAs₂O₆(10-12) on I-42d SiO₂(001)", "family": "junctions of semiconductors and insulators", "design": {"substrate": "SiO2 I-42d", "film": "CdAs2O6", "fit": 1}, "method": "One abrupt interface between two stoichiometric slabs in vacuum, at 0 K, with the film strained to the substrate. Indices are on the axes of each space group's standard setting. Each crystal was relaxed beforehand in r²SCAN+rVV10 in VASP. The learned potential PET-MAD ranked its faces and endings, and with D3 chose the arrangement, and but for magnetic metals and some other magnets set the film's thinning and inner displacements and each slab's far face, which DFT holds as they are. r²SCAN+rVV10 in our DFT code (PAW, 480 eV, dipole correction) relaxed up to 6 Å on each side of the interface, and the same atoms of each slab alone, for up to three pairs of endings. The values are those of the pair with the highest work of separation less the cost of its two cuts, which is the potential's less what the bare slabs gain in DFT. That pair's bare substrate is then looked up in a table, made once beforehand, of the slabs that this library's calculations relaxed for the same cut of that face. The lowest in the same cell and on the same k-mesh is taken, unless one on another mesh, or in a smaller cell that tiles this one, is clearly lower. Any with more paired anions is passed over. The table's slab is run as it stands, in this cell and on this k-mesh, and here it's 0.73 J/m² lower than the search's own. So the work of separation, the substrate's bare levels and the dipole are that slab's. The bare film is the search's own, and may not be its lowest. The field that carries the joined cell's band edges to the interface is still fitted with the search's own slab. Band edges are those of the unstrained bulk crystals in HSE06, plus any spin–orbit shift, lined up by the atoms' potentials in each slab's middle, and followed to the interface along any field there. The spin–orbit shifts of CdAs₂O₆ are from r²SCAN in VASP.", "check_against_measurements": {"summary": "The valence offsets were compared with published measurements on 103 pairs, whatever face was measured, and the conduction offsets on 40, many of them derived from measured gaps. They were 0.91 and 0.93 eV off (root mean square). Half of the valence offsets were within 0.38 eV, but 19 missed by over 1 eV, and the worst by 3.9 eV. Sorted afterwards, those with a face that is said to be made neutral by a partly filled plane, or with a warning of a field, did no better than predicting no change, and those with a gap of over 6 eV were about 1.2 eV off. The work and the dipole are unchecked. About a fifth of the library was added after this comparison: most of its magnets, ordered alloys and semimetals, every crystal of over 24 atoms, and those with Pr, Nd or a noble gas.", "properties": {"valence offset": {"bar": "missed, with a mean error in a change of 0.92 eV, against a bar of 0.35 and 1.76 for predicting no change", "least_change_taken_as_resolved": "0.95 eV"}, "conduction offset": {"bar": "missed, with a mean error in a change of 0.70 eV, against a bar of 0.35 and 1.42 for predicting no change", "least_change_taken_as_resolved": "0.95 eV"}}}, "known_limit": "Our DFT code often warns that a k-mesh, which is shifted off Γ, lacks the crystal's symmetry. For 107 bulk crystals with that warning, the HSE06 gaps were within 0.1 eV of VASP's. Its effect on the slabs is untested.", "warnings": ["Nothing tests how far the two crystals would react in time, or whether this interface could be grown. Other faces, endings or oxygen contents can give very different values."], "caution": "Some of these results are doubtful; see the notes after them.", "substrate": {"formula": "SiO2", "space_group": "I-42d", "lattice_lengths_A": [4.886, 4.886, 7.298], "face": "(001)", "cells_in_the_ending": 1, "outer_planes_before_relaxing": "O, Si at 0.9 Å, O₂ at 1.8 Å, Si at 2.7 Å (the cut goes through a plane of O₂, and leaves it partly filled, with O)", "on_the_relaxed_bare_face": "each element's outermost atom lies at a depth of 0.0 Å for O and 1.1 Å for Si", "hse06_gap_eV": 7.83, "r2scan_rvv10_gap_without_spin_orbit_coupling_eV": 6.53, "spin_orbit_coupling_included": false, "bare_ionisation_energy_eV": 9.82, "bare_electron_affinity_eV": 1.99}, "film": {"formula": "CdAs2O6", "space_group": "P-31m", "lattice_lengths_A": [4.844, 4.844, 4.877], "face": "(10-12)", "cells_in_the_ending": 1, "outer_planes_before_relaxing": "AsO, O at 0.5 Å, CdO₂ at 0.9 Å, AsO at 1.5 Å", "on_the_relaxed_bare_face": "each element's outermost atom lies at a depth of 0.0 Å for O, 0.7 Å for As and 1.2 Å for Cd", "note": "The lattice lengths are the unstrained crystal's, and the bare levels the strained film's.", "hse06_gap_eV": 4.2, "r2scan_rvv10_gap_without_spin_orbit_coupling_eV": 3.05, "spin_orbit_coupling_included": true, "bare_ionisation_energy_eV": 9.22, "bare_electron_affinity_eV": 5.02}, "fit": "1 cell of CdAs₂O₆(10-12) on 2 of SiO₂(001), with [1-210] along [100], in 47.7 Å² and 141 atoms; the film is strained by +0.9% and +0.7% in the plane and −0.6% along its normal", "values": {"valence_offset_eV": 0.47, "conduction_offset_eV": -3.16, "work_of_separation_J_per_m2": 0.85, "shortest_distance_across_A": 1.59, "interface_dipole_eV": -0.12, "alignment": "straddling (type I), with the lower conduction edge in CdAs₂O₆ and the higher valence edge in CdAs₂O₆"}, "standard_errors": {}, "definitions": {"valence_offset_eV": "The film's valence edge less the substrate's.", "conduction_offset_eV": "The film's conduction edge less the substrate's.", "work_of_separation_J_per_m2": "The energy to part the interface into two relaxed slabs, with the film still strained.", "shortest_distance_across_A": "The shortest distance between an atom of the substrate and one of the film.", "interface_dipole_eV": "How far joining raises the film's levels against the substrate's, from where a common vacuum level puts them."}, "search": ["the learned potential PET-MAD, with D3's dispersion, relaxed 32 placings, and has a work of separation of 1.76 J/m² for this one, against its own bare slabs", "SiO₂ ends, before relaxing and in one cell of its face, in O, Si at 0.9 Å, O₂ at 1.8 Å, Si at 2.7 Å (the cut goes through a plane of O₂, and leaves it partly filled, with O)", "CdAs₂O₆ ends, before relaxing and in one cell of its face, in AsO, O at 0.5 Å, CdO₂ at 0.9 Å, AsO at 1.5 Å"], "other_endings": [], "bonding": "shortest distance across 1.59 Å (O–Si, the film's atom first); contacts within 1.17 times their covalent radii and 0.7 Å of both atoms' shortest: O–Si 4.2 per nm² at 1.59–1.71 Å, As–O 2.1 per nm² at 1.71 Å, Cd–O 2.1 per nm² at 2.05 Å", "structure": {"cell_A": [[4.886, 0.0, 0.0], [0.0, 9.771, 0.0], [0.0, 0.0, 50.4]], "symbols": "O Si O O Si O O Si O O Si O O Si O O Si O O Si O O Si O O Si O O Si O O Si O O Si O O Si O O Si O O Si O O Si O O Si O O Si O O Si O O Si O O As O O Cd O O As O O As O O Cd O O As O O As O O Cd O O As O O As O O Cd O O As O O As O O Cd O O As O O As O O Cd O O As O O As O O Cd O O As O O As O O Cd O O As O O As O O Cd O O As O", "substrate_atoms": 60, "positions_from_the_learned_potential_A": [[2.18, 3.16, 6.57], [2.69, 4.27, 7.45], [4.2, 4.53, 7.87], [1.79, 0.42, 8.31], [0.33, 0.2, 8.99], [4.63, 1.56, 9.61], [0.55, 4.0, 10.17], [0.06, 2.61, 10.8], [1.2, 1.95, 11.73], [3.63, 2.93, 11.67], [2.44, 2.44, 12.63], [1.92, 3.66, 13.55], [2.97, 1.22, 13.55], [2.44, 4.89, 14.46], [3.66, 4.36, 15.37], [1.22, 0.53, 15.37], [0.0, 0.0, 16.28], [4.36, 1.22, 17.2], [0.53, 3.66, 17.2], [0.0, 2.44, 18.11], [1.22, 1.96, 19.04], [3.67, 2.94, 19.04], [2.43, 2.48, 19.96], [2.0, 3.77, 20.83], [2.83, 1.28, 20.95], [2.62, 4.94, 21.77], [3.92, 4.39, 22.55], [0.82, 0.52, 22.49], [4.6, 9.72, 23.54], [0.84, 3.15, 24.11], [2.18, 8.05, 6.57], [2.69, 9.16, 7.45], [4.2, 9.41, 7.87], [1.79, 5.3, 8.31], [0.33, 5.08, 8.99], [4.63, 6.45, 9.61], [0.55, 8.88, 10.17], [0.06, 7.49, 10.8], [1.2, 6.84, 11.73], [3.63, 7.82, 11.67], [2.44, 7.33, 12.63], [1.92, 8.55, 13.55], [2.97, 6.11, 13.55], [2.44, 9.77, 14.46], [3.66, 9.24, 15.37], [1.22, 5.41, 15.37], [0.0, 4.89, 16.28], [4.36, 6.11, 17.2], [0.53, 8.55, 17.2], [0.0, 7.33, 18.11], [1.23, 6.77, 19.0], [3.66, 7.88, 19.0], [2.42, 7.37, 19.91], [1.79, 8.62, 20.71], [3.0, 6.23, 20.88], [2.16, 0.03, 21.74], [3.27, 9.24, 22.75], [1.47, 5.36, 22.82], [0.27, 4.62, 23.57], [0.31, 8.65, 24.53], [3.74, 3.24, 43.8], [3.96, 4.85, 43.12], [4.79, 6.12, 43.83], [0.89, 1.64, 43.08], [4.42, 7.99, 42.74], [2.54, 5.5, 42.57], [3.35, 0.68, 42.6], [4.29, 2.25, 42.29], [4.85, 4.03, 41.83], [1.23, 9.06, 41.77], [1.82, 1.07, 41.64], [2.76, 2.6, 41.3], [3.32, 7.75, 40.87], [1.82, 4.66, 40.71], [0.3, 1.68, 40.77], [0.85, 6.87, 40.39], [1.78, 8.44, 40.12], [2.41, 0.36, 40.01], [3.63, 5.51, 39.56], [4.23, 7.24, 39.37], [0.26, 8.82, 39.15], [0.87, 4.13, 38.78], [4.23, 1.15, 38.75], [2.7, 7.9, 38.61], [3.32, 3.23, 38.27], [4.24, 4.81, 37.99], [4.84, 6.54, 37.8], [1.2, 1.86, 37.48], [1.8, 3.59, 37.3], [2.72, 5.17, 37.02], [3.32, 0.5, 36.69], [1.8, 7.26, 36.6], [0.27, 4.25, 36.5], [0.88, 9.35, 36.17], [1.8, 1.16, 35.9], [2.4, 2.89, 35.71], [3.64, 7.98, 35.39], [4.24, 9.71, 35.2], [0.27, 1.52, 34.93], [0.88, 6.62, 34.6], [4.24, 3.61, 34.5], [2.71, 0.6, 34.41], [3.32, 5.7, 34.08], [4.24, 7.28, 33.8], [4.84, 9.01, 33.61], [1.2, 4.33, 33.29], [1.8, 6.06, 33.1], [2.72, 7.64, 32.83], [3.32, 2.97, 32.5], [1.8, 9.73, 32.41], [0.27, 6.72, 32.31], [0.88, 2.05, 31.98], [1.8, 3.62, 31.71], [2.4, 5.35, 31.52], [3.64, 0.68, 31.2], [4.24, 2.41, 31.01], [0.27, 3.99, 30.74], [0.88, 9.1, 30.45], [4.2, 6.05, 30.25], [2.71, 3.07, 30.21], [3.34, 8.18, 29.94], [4.24, 9.75, 29.63], [4.83, 1.72, 29.42], [1.28, 6.74, 29.22], [1.8, 8.52, 28.99], [2.72, 0.34, 28.66], [3.24, 5.2, 28.23], [1.78, 2.49, 28.25], [0.27, 9.18, 28.19], [0.81, 4.48, 27.48], [1.75, 6.08, 27.55], [2.39, 7.84, 27.43], [3.76, 3.31, 26.2], [4.18, 5.13, 26.56], [0.16, 6.66, 26.94], [1.08, 1.56, 26.39], [4.12, 8.54, 26.27], [2.61, 5.79, 25.99], [3.95, 1.22, 24.48], [0.03, 2.31, 25.37], [4.76, 5.38, 24.91]], "relaxed_positions_A": [[2.18, 3.16, 6.57], [2.69, 4.27, 7.45], [4.2, 4.53, 7.87], [1.79, 0.42, 8.31], [0.33, 0.2, 8.99], [4.63, 1.56, 9.61], [0.55, 4.0, 10.17], [0.06, 2.61, 10.8], [1.2, 1.95, 11.73], [3.63, 2.93, 11.67], [2.44, 2.44, 12.63], [1.92, 3.66, 13.55], [2.97, 1.22, 13.55], [2.44, 4.89, 14.46], [3.66, 4.36, 15.37], [1.22, 0.53, 15.37], [0.0, 0.0, 16.28], [4.36, 1.22, 17.2], [0.53, 3.66, 17.2], [0.0, 2.44, 18.11], [1.22, 1.96, 19.05], [3.67, 2.94, 19.04], [2.43, 2.48, 19.96], [2.0, 3.77, 20.84], [2.84, 1.28, 20.95], [2.63, 4.93, 21.76], [3.95, 4.39, 22.53], [0.83, 0.53, 22.5], [4.6, 9.72, 23.54], [0.84, 3.15, 24.11], [2.18, 8.05, 6.57], [2.69, 9.16, 7.45], [4.2, 9.41, 7.87], [1.79, 5.3, 8.31], [0.33, 5.08, 8.99], [4.63, 6.45, 9.61], [0.55, 8.88, 10.17], [0.06, 7.49, 10.8], [1.2, 6.84, 11.73], [3.63, 7.82, 11.67], [2.44, 7.33, 12.63], [1.92, 8.55, 13.55], [2.97, 6.11, 13.55], [2.44, 9.77, 14.46], [3.66, 9.24, 15.37], [1.22, 5.41, 15.37], [0.0, 4.89, 16.28], [4.36, 6.11, 17.2], [0.53, 8.55, 17.2], [0.0, 7.33, 18.11], [1.23, 6.77, 19.0], [3.66, 7.88, 19.0], [2.42, 7.37, 19.91], [1.79, 8.61, 20.72], [3.0, 6.23, 20.88], [2.17, 0.03, 21.74], [3.28, 9.23, 22.75], [1.5, 5.35, 22.84], [0.28, 4.61, 23.56], [0.31, 8.66, 24.53], [3.74, 3.24, 43.79], [3.96, 4.85, 43.11], [4.8, 6.12, 43.82], [0.9, 1.64, 43.07], [4.43, 7.99, 42.72], [2.54, 5.5, 42.56], [3.36, 0.68, 42.58], [4.29, 2.25, 42.27], [4.85, 4.03, 41.82], [1.23, 9.06, 41.76], [1.83, 1.07, 41.63], [2.76, 2.6, 41.29], [3.32, 7.76, 40.86], [1.82, 4.67, 40.7], [0.3, 1.68, 40.76], [0.85, 6.88, 40.38], [1.79, 8.44, 40.11], [2.41, 0.36, 40.0], [3.63, 5.52, 39.54], [4.24, 7.24, 39.36], [0.26, 8.82, 39.14], [0.88, 4.14, 38.77], [4.24, 1.16, 38.74], [2.7, 7.9, 38.59], [3.32, 3.24, 38.25], [4.24, 4.81, 37.98], [4.84, 6.54, 37.79], [1.2, 1.87, 37.47], [1.8, 3.6, 37.28], [2.72, 5.17, 37.01], [3.32, 0.5, 36.68], [1.8, 7.27, 36.58], [0.27, 4.26, 36.49], [0.88, 9.36, 36.16], [1.8, 1.16, 35.89], [2.4, 2.89, 35.7], [3.64, 7.99, 35.38], [4.24, 9.72, 35.19], [0.27, 1.52, 34.91], [0.88, 6.62, 34.58], [4.24, 3.61, 34.49], [2.72, 0.6, 34.39], [3.32, 5.71, 34.06], [4.24, 7.28, 33.79], [4.84, 9.01, 33.6], [1.2, 4.34, 33.28], [1.8, 6.07, 33.09], [2.72, 7.64, 32.82], [3.32, 2.97, 32.49], [1.8, 9.73, 32.39], [0.27, 6.72, 32.3], [0.88, 2.05, 31.97], [1.8, 3.63, 31.69], [2.4, 5.36, 31.5], [3.64, 0.68, 31.18], [4.24, 2.41, 31.0], [0.27, 3.99, 30.72], [0.88, 9.09, 30.44], [4.2, 6.06, 30.23], [2.71, 3.07, 30.2], [3.33, 8.18, 29.93], [4.24, 9.75, 29.62], [4.83, 1.72, 29.41], [1.28, 6.74, 29.21], [1.8, 8.52, 28.97], [2.72, 0.33, 28.65], [3.23, 5.2, 28.21], [1.8, 2.5, 28.23], [0.27, 9.18, 28.17], [0.8, 4.49, 27.48], [1.75, 6.07, 27.53], [2.39, 7.84, 27.42], [3.76, 3.3, 26.22], [4.17, 5.12, 26.55], [0.15, 6.66, 26.92], [1.08, 1.56, 26.38], [4.1, 8.54, 26.26], [2.6, 5.78, 25.99], [3.96, 1.22, 24.48], [0.03, 2.31, 25.37], [4.74, 5.36, 24.89]], "largest_force_eV_per_A": 0.072}, "notes_on_the_results": {"warnings": ["SiO₂'s bare levels, and so the dipole, are those of its partly filled plane, and may be far from a real surface's. So may the line-up, where the crystals hardly bond.", "The joined cell has rearranged, moving an atom of O in CdAs₂O₆ by 1.4 Å, and another search could end elsewhere.", "The crystals have begun to react or mix, and the values include that. These atoms have lost at least half of their shortest bonds to their own crystal, and are bonded to the other: 1 O of CdAs₂O₆ (from As to Si).", "Alone, the slab of SiO₂ has rearranged, moving an atom of O by 2.5 Å. Its bare levels are that slab's, and the work is measured against it.", "The method joins the film to the table's slab again only where under 0.5 J/m² of work is left, so this joined cell is the search's own, and may not be the lowest. A lower one would have a higher work, and could have another line-up and dipole.", "The comparison with measurements had each search's own bare slabs and joined cell, so it doesn't test a work that is found this way."]}, "run_times": ["structure search with the learned potential PET-MAD and D3 (141 atoms): 453 s on 16 vCPUs (Intel Xeon).", "r²SCAN+rVV10 potentials and edges of a bulk crystal in our DFT code, 2 runs (6 to 9 atoms): 6 s each on 16 vCPUs (AMD EPYC).", "HSE06 band edges of a bulk crystal in our DFT code, 2 runs (6 to 9 atoms): 8 to 12 s each on 16 vCPUs (AMD EPYC).", "r²SCAN+rVV10 relaxation of a slab in our DFT code, 3 runs (60 to 141 atoms): 77 to 249 s each on 16 vCPUs (Intel Xeon).", "r²SCAN+rVV10 single point of a slab in our DFT code, 3 runs (60 to 141 atoms): 31 to 105 s each on 16 vCPUs (Intel Xeon).", "r²SCAN+rVV10 single point of the table's slab in our DFT code (60 atoms): 19 s on 16 vCPUs (AMD EPYC).", "HSE06 band edges of SiO₂, at listed points and over the zone, in our DFT code (6 atoms): 9 s on 16 vCPUs (AMD EPYC).", "HSE06 band edges of CdAs₂O₆, at listed points and over the zone, in our DFT code (9 atoms): 9 s on 16 vCPUs (AMD EPYC)."]}